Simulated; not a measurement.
{"formula": "La4SiSbS2", "space_group": "P2/m", "property": "Bader charges", "method": {"name": "r²SCAN+rVV10, with Bader's analysis of the density", "program": "our DFT code", "known_error": "In our tests on over 100 crystals, our DFT code's and VASP's mean charges of an element differed by 0.01 e in the median, and by about 0.3 e at most, in perchlorates, where our DFT code's match a calculation with all the electrons."}, "notes": ["A Bader charge is not an oxidation state: in a salt it's usually smaller, and in an alloy it also counts how the atoms share the space.", "Our own script averages the atoms' charges, and gives any maximum of the density on a bond between two like atoms of a non-metal or metalloid to those atoms.", "Electrons between the atoms, as in an electride, count as an atom's unless the density has a maximum there.", "The values leave out spin–orbit coupling."], "values": {"mean_charges_e": {"La": 1.6, "Si": -1.86, "Sb": -1.61, "S": -1.46}, "mean_basin_volumes_Å3": {"La": 23.5, "Si": 36.3, "Sb": 40.7, "S": 30.6}}, "structure": {"cell": {"a": 7.594, "b": 4.361, "c": 7.453, "beta": 109.69}, "sites": [["La", "2m", 0.2362, 0, 0.7403], ["La", "2n", 0.2426, 0.5, 0.2541], ["Si", "1a", 0, 0, 0], ["Sb", "1e", 0.5, 0.5, 0], ["S", "1f", 0, 0.5, 0.5], ["S", "1g", 0.5, 0, 0.5]], "relaxed_in": "r²SCAN+rVV10", "starting_structure": "a guess, made by putting other elements into a known structure and scaling its cell"}, "ground_state": {"method": "r²SCAN+rVV10", "program": "our DFT code", "energy_above_hull_meV_per_atom": 59, "magnetic_order": "none"}, "run_times": {"this_property": ["Our DFT code, r²SCAN+rVV10 single point with Bader charges (8 atoms, 384 k-points): 18 s on 16 vCPUs (AMD EPYC)."]}}